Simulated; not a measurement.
{"title": "Na dissolved in Ti₂AlN", "series": ["Guests in Ti₂AlN, between the sites", "Guests in Ti₂AlN, on the Al site", "Guests in Ti₂AlN, on the Ti site", "Na in conducting nitrides, between the sites", "Na in conducting nitrides, on a metal's site"], "method": "Plane-wave PAW DFT in our DFT code, in a neutral periodic cell of the ideal crystal, of fixed size, at 0 K, with no zero-point energy or spin–orbit coupling. The learned potential PET-OMat-S 1.0 proposed starting structures, and gives none of the values. r²SCAN relaxed them with quicker settings: a 2×2×2 k-mesh, a smearing of 0.2 eV, coarser grids, larger cores for a host's late metals, and plane waves that fade out around 390 eV. r²SCAN's energies are single points at those structures, on a 6×6×5 mesh (interpolated from a coarser one) with that cutoff at 510 eV and a search for lower electronic and magnetic states, and are extrapolated from a smearing of 0.1 eV to none. PBEsol, RPBE and optB86b-vdW gave single points on the coarse mesh, with spin only where r²SCAN has moments and with those structures stretched to each one's own lattice, and take r²SCAN's correction for the mesh. As a second code, VASP repeated r²SCAN's single points on the coarse mesh, at 600 eV and with its own PAW datasets, and takes the same correction. It's left out where its run seems to have lost the guest's moment, or didn't converge.", "definitions": "A solution energy is that of putting one guest atom in the crystal, and is positive where that costs energy. The guest comes from body-centred cubic Na. A removed host atom joins its own pure element (hexagonal close-packed Ti; face-centred cubic Al; N₂ gas), so energies for different sites aren't for one equilibrium. A relaxation volume is by how much the defect would swell the crystal at a fixed shape (which the bulk modulus also assumes), from the cell's pressure. The strain energy is roughly what that swelling would take off the solution energy, and hasn't been taken off.", "known_errors": "These solution energies haven't been checked against measurements. In tests, a final mesh 1.6 times as dense moved 9 solution energies by 0.03 eV on average (0.9% of their size, and 0.06 eV at most). Cells of twice the size moved 15 solution energies by 0.05 eV on average (1.4% of their size, and 0.19 eV at most). VASP in our DFT code's place moved 9 solution energies by 0.01 eV on average (0.3% of their size, and 0.03 eV at most).", "host": {"name": "Ti₂AlN", "structure": "layered MAX phase", "space_group": "P6_3/mmc (194)", "r²SCAN lattice constants, Å": [2.977, 2.977, 13.621], "r²SCAN bulk modulus, GPa": 167, "supercell": "128 sites, at least 11.91 Å from their images", "formation energy, eV per atom": {"r²SCAN": -1.3, "PBEsol": -1.29, "RPBE": -1.07, "optB86b-vdW": -1.28, "r²SCAN in VASP": -1.3}, "r²SCAN mean Bader charges, e": {"Ti": 1.36, "Al": -0.84, "N": -1.88}}, "sites": {"on the Ti site": {"solution energy, eV": {"against pure Ti": {"r²SCAN": 3.42, "PBEsol": 3.6, "RPBE": 3.32, "optB86b-vdW": 3.4, "r²SCAN in VASP": 3.38}}, "agreement": "r²SCAN, PBEsol, RPBE and optB86b-vdW put it from 3.32 to 3.60 eV, a spread of 8% of r²SCAN's value.", "in r²SCAN": {"guest's nearest atoms' distances, Å": {"N": [2.27, 2.27, 2.27], "Al": [2.79, 2.79, 2.79]}, "guest's Bader charge, e": 0.76, "guest's Bader volume, Å³": 6.7, "guest's moment, μB": 0.0, "relaxation volume, Å³": 6.9, "those distances in the perfect crystal, Å": {"N": [2.08, 2.08, 2.08]}, "guest's distance from the site, Å": 0.2, "largest move of a host atom, Å": 0.14, "strain energy of the fixed cell, eV": 0.01, "atoms around the guest (x y z from it, Å)": "N -1.55 -0.89 1.40; N 1.55 -0.90 1.40; N 0.00 1.79 1.40; Al 1.60 0.93 -2.09; Al 0.00 -1.85 -2.09; Al -1.60 0.93 -2.09; Ti -1.50 -2.58 0.23; Ti -2.98 -0.01 0.23; Ti 1.48 2.59 0.23; Ti 2.99 -0.01 0.23; Ti 1.51 -2.58 0.23; Ti -1.48 2.59 0.23; Ti 1.47 0.85 2.49; Ti 0.00 -1.70 2.49; Ti -1.47 0.85 2.49"}}, "on the Al site": {"solution energy, eV": {"against pure Al": {"r²SCAN": 3.16, "PBEsol": 3.06, "RPBE": 3.01, "optB86b-vdW": 3.01, "r²SCAN in VASP": 3.14}}, "agreement": "r²SCAN, PBEsol, RPBE and optB86b-vdW put it from 3.01 to 3.16 eV, a spread of 5% of r²SCAN's value.", "in r²SCAN": {"guest's nearest atoms' distances, Å": {"Ti": [2.89, 2.89, 2.89, 2.89, 2.89, 2.89], "Al": [2.99, 3.0, 3.0, 3.0, 3.0, 3.0]}, "guest's moment, μB": 0.0, "relaxation volume, Å³": 7.8, "those distances in the perfect crystal, Å": {"Ti": [2.82, 2.82, 2.82, 2.82, 2.82, 2.82], "Al": [2.98, 2.98, 2.98, 2.98, 2.98, 2.98]}, "guest's distance from the site, Å": 0.0, "largest move of a host atom, Å": 0.07, "strain energy of the fixed cell, eV": 0.02, "atoms around the guest (x y z from it, Å)": "Ti 0.00 1.75 -2.30; Ti -1.51 -0.87 -2.30; Ti 1.51 -0.87 -2.30; Ti -1.51 -0.87 2.30; Ti 0.00 1.75 2.30; Ti 1.51 -0.87 2.30; Al 1.48 2.60 0.00; Al 3.00 -0.02 0.00; Al -1.49 2.60 0.00; Al 1.51 -2.59 0.00; Al -3.00 -0.01 0.00; Al -1.51 -2.59 0.00"}}, "added, as an interstitial": {"solution energy, eV": {"r²SCAN": 4.85, "PBEsol": 4.89, "RPBE": 4.83, "optB86b-vdW": 4.76, "r²SCAN in VASP": 4.8}, "agreement": "r²SCAN, PBEsol, RPBE and optB86b-vdW put it from 4.76 to 4.89 eV, a spread of 3% of r²SCAN's value.", "in r²SCAN": {"form": "The guest lies off the sites, 1.12 Å from the nearest. Empty or shared site: Al (1.1 Å from the guest). An atom of Al lies off the sites, 2.34 Å from the guest.", "guest's nearest atoms' distances, Å": {"Al": [2.34, 2.54, 2.55], "Ti": [2.49, 2.49]}, "guest's moment, μB": 0.0, "relaxation volume, Å³": 17.3, "atoms around the guest (x y z from it, Å)": "Al 2.02 -1.18 0.00; Ti -0.56 0.31 2.41; Ti -0.56 0.31 -2.41; Al -0.56 2.48 0.00; Al -2.43 -0.76 0.00; Al 2.44 2.01 0.00; Al -0.52 -3.13 0.00; Ti 2.47 0.29 2.25; Ti 2.47 0.29 -2.25; Ti 0.97 -2.30 2.25; Ti 0.97 -2.30 -2.25", "strain energy of the fixed cell, eV": 0.09}}}, "run_times": ["r²SCAN relaxation of the perfect supercell, in our DFT code (128 atoms): 70 s on 16 vCPUs (AMD EPYC).", "r²SCAN single points at the full cutoff, on the fine mesh with a search for lower electronic states, and on the coarse mesh, in our DFT code (128 atoms): 373 s on 32 vCPUs (AMD EPYC).", "single points in PBEsol, RPBE, optB86b-vdW, in our DFT code (128 atoms): 147 s on 8 vCPUs (AMD EPYC).", "relaxations of a reference crystal or molecule in each functional, in our DFT code, 10 runs (1 to 8 atoms): 6 to 39 s each on 8 vCPUs (AMD EPYC, Intel Xeon).", "a search for single sites' forms with the learned potential PET-OMat-S 1.0, which only proposes structures, 2 runs (128 atoms): 47 to 61 s each on 4 vCPUs (Intel Xeon).", "r²SCAN relaxations of one site, in our DFT code, 2 runs (128 atoms): 104 to 125 s each on 8 vCPUs (AMD EPYC 9755).", "r²SCAN single points at the full cutoff, on the fine mesh with a search for lower electronic states, and on the coarse mesh, in our DFT code, 7 runs (128 to 129 atoms): 37 to 64 s each on one H100.", "single points in PBEsol, RPBE, optB86b-vdW, in our DFT code, 3 runs (128 to 129 atoms): 11 to 55 s each on one H100.", "a search for forms and paths with the learned potential PET-OMat-S 1.0, which only proposes structures (129 atoms): 1,829 s on 8 vCPUs (Intel Xeon).", "a stretch of the search for the lowest path, which is many r²SCAN relaxations and elastic bands, in our DFT code (129 atoms): 704 s on one H100."]}